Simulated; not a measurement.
{"formula": "In4HfTe4", "space_group": "R-3", "property": "Bader charges", "method": {"name": "r²SCAN+rVV10, with Bader's analysis of the density", "program": "our DFT code", "known_error": "In our tests on over 100 crystals, our DFT code's and VASP's mean charges of an element differed by 0.01 e in the median, and by about 0.3 e at most, in perchlorates, where our DFT code's match a calculation with all the electrons."}, "notes": ["Sites are numbered by element in the order of the structure's list, and are given only where an element's atoms differ by 0.05 e or more.", "A Bader charge is not an oxidation state: in a salt it's usually smaller, and in an alloy it also counts how the atoms share the space.", "Our own script averages the atoms' charges, and gives any maximum of the density on a bond between two like atoms of a non-metal or metalloid to those atoms.", "The values leave out spin–orbit coupling."], "caution": "The crystal's structure or ground state is in some doubt; see the notes after the results.", "structure": {"cell": {"a": 14.828, "c": 13.23}, "sites": [["In", "18f", 0.0455, 0.2708, 0.8794], ["In", "18f", 0.0625, 0.2538, 0.4054], ["Hf", "3a", 0, 0, 0], ["Hf", "6c", 0, 0, 0.2608], ["Te", "18f", 0.0387, 0.1753, 0.126], ["Te", "18f", 0.048, 0.189, 0.6377]], "relaxed_in": "r²SCAN+rVV10", "starting_structure": "a guess, made by putting other elements into another crystal's structure, and relaxing or resizing it with learned potentials"}, "values": {"mean_charges_e": {"In": 0.47, "Hf": 1.77, "Te": -0.92}, "charges_of_unlike_sites_e": {"Te1": -0.96, "Te2": -0.88}, "mean_basin_volumes_Å3": {"In": 27.7, "Hf": 15.2, "Te": 38.5}}, "ground_state": {"method": "r²SCAN+rVV10", "program": "our DFT code", "energy_above_hull_meV_per_atom": 77, "magnetic_order": "none"}, "notes_on_the_results": {"notes": ["The remaining notes are on the crystal's structure and ground state.", "The ground state's band edges weren't searched for again with spin–orbit coupling, so its gap with that may be too wide.", "In r²SCAN+rVV10, a gap as narrow as this crystal's is often half the real one, or less."]}, "run_times": {"this_property": ["Our DFT code, r²SCAN+rVV10 single point with Bader charges (27 atoms, 54 k-points): 33 s on 16 vCPUs (Intel Xeon)."]}}